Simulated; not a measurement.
{"series": "Competing phases: perovskite ATiO₃ with 6 Pb for A in 8 formula units, with its cations in a quasi-random order, stress-free", "what_changes": "A", "about": "These values are gathered from the members' own records, and the series may have further members that aren't given here. A pair of members is compared in the methods that have both. The methods disagree on it if two put it in opposite orders, each by more than any stated margin, and it's otherwise too close to tell if one is within that margin. Signs are counted likewise. A percentage is null where the mean size is within the margin. Agreement between methods doesn't show that they're right.", "quantities": [{"quantity": "its energy over the compounds into which it could split, in meV per formula unit", "methods_and_checks": ["DFT in VASP at 0 K, in small ordered cells, from structures that the learned potential PET-MAD proposed. Each functional has its own relaxations, but for HSE06, which is on the r²SCAN+rVV10 structures. For such cells it has no check against measurements. A doped cell is one arrangement in one shape of cell, either of which can decide the sign of a change."], "members": [{"member": "Ba", "note": "As the cell repeats, its remaining Ba atoms form endless rows of sites under 4 Å apart.", "r²SCAN+rVV10": 14.1, "PBEsol": 12.5, "LDA": 9.3, "HSE06": 23.3}, {"member": "Ca", "note": "As the cell repeats, its remaining Ca atoms form endless rows of sites under 4 Å apart. The functionals end in different forms of the perovskite cell, whose framework's bonds number 40 in r²SCAN+rVV10, 40 in PBEsol and 48 in the LDA.", "r²SCAN+rVV10": 66.0, "PBEsol": 53.6, "LDA": 76.9, "HSE06": 31.1}, {"member": "Sr", "note": "As the cell repeats, its remaining Sr atoms form endless rows of sites under 4 Å apart.", "r²SCAN+rVV10": 17.7, "PBEsol": 15.6, "LDA": 13.3, "HSE06": 31.7}], "agreement": {"margin": 1.5, "all methods": {"on_each_member's_sign": {"agree": 3, "disagree": 0}, "on_each_pair's_order": {"agree": 2, "disagree": 0, "too_close_to_tell": 1}}, "PBEsol against r²SCAN+rVV10": {"on_each_member's_sign": {"agree": 3, "disagree": 0}, "on_each_pair's_order": {"agree": 3, "disagree": 0}, "mean_difference": -5.37, "mean_absolute_difference_as_percent_of_the_mean_size": 16.5, "mean_absolute_difference_in_changes_between_members_as_percent_of_their_mean_size": 20.8}, "LDA against r²SCAN+rVV10": {"on_each_member's_sign": {"agree": 3, "disagree": 0}, "on_each_pair's_order": {"agree": 3, "disagree": 0}, "mean_difference": 0.567, "mean_absolute_difference_as_percent_of_the_mean_size": 20.6, "mean_absolute_difference_in_changes_between_members_as_percent_of_their_mean_size": 30.3}, "HSE06 against r²SCAN+rVV10": {"on_each_member's_sign": {"agree": 3, "disagree": 0}, "on_each_pair's_order": {"agree": 2, "disagree": 0, "too_close_to_tell": 1}, "mean_difference": -3.9, "mean_absolute_difference_as_percent_of_the_mean_size": 59.4, "mean_absolute_difference_in_changes_between_members_as_percent_of_their_mean_size": 94.2}}}]}